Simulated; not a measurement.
{"property": "nucleation of a metal on a surface: a small cluster, flat against heaped", "metal": "W", "atoms": 2, "substrate": "bare TiN(100)", "series": ["W clusters on bare TiN(100), by the number of atoms", "Clusters of 2 atoms on bare TiN(100), by the metal", "Clusters of 2 W atoms, by the substrate"], "slab": "The slab was cut from the bulk crystal, with 4 atomic layers. The lowest 2 are held at the bulk's places. Its cell has 104 atoms. ", "method": "Plane-wave PAW DFT, with a dipole correction, a 3×3 k-mesh and 0.15 eV of Gaussian smearing, from which the energies are extrapolated to none. r²SCAN+rVV10 (cutoff 510 eV) chose the structures. RPBE (510 eV) and PBEsol (510 eV) relaxed those again wherever they give a value, with no wider search. All are on r²SCAN+rVV10's lattice. In the DFT code each final energy had a search for lower electronic states with collinear spins, which doesn't try every magnetic order. There is no spin–orbit, zero-point or thermal term, and no vibrations were calculated. The free atom is in each method's lowest state, which needn't be the real atom's.", "search": "The learned potentials PET-MAD-S v1.6.0 and PET-OMat-S v1.0.0 (with D3) and a third one relaxed 350 random, grown and altered starts, and any that split or came within 4.3 Å of its periodic image was dropped. r²SCAN+rVV10 at 450 eV on a 2×2 k-mesh shifted off Γ began to relax 4 of their low structures, and went on with 1, of which 1 had the full settings. A potential also chose some of the relaxations' steps, but every structure here ends on DFT's own forces (at most 0.06 eV/Å, or 0.08 in the other relaxed methods).", "definitions": "A cluster is heaped if an atom sits on top of others, or stands over 1.2 Å above one and clearly further from the slab, so an upright one counts. Any other is called flat, and can be tilted, puckered or even three-dimensional. Either may be a saddle. One under which a bond of the slab has parted counts apart, as reacted. Reactions, alloying and defects weren't searched for. But for their difference, the energies are of the lower of flat and heaped, and a positive binding is a gain.", "known_errors": "This method missed our own marks against measurements. In r²SCAN+rVV10, dimers' binding on metals had a median error of 47% (0.09 eV; always guessing the measured median gives 34%), too strong in 6 of 14, with the right sign in 10 of 11 changes over 0.1 eV. Lone atoms' binding, nearly all on metals, had a median error of 26% (0.53 eV; always guessing the measured median gives 15%), too strong in 21 of 26, with the right sign in 48 of 62 changes over 0.1 eV. Whether the flat cluster of six is the lower gave the observed wetting in 50 of 59 pairs, and wrongly said 'wets' in 9 and 'does not wet' in 0, while guessing that metals alone are wetted gets 50. No nitride, silica or passivated face was among these. A search of twice the effort from another seed, on 25 random pairs of this sort, ended over 0.1 eV lower for 8 of 129 structures and as much higher for 1 (by at most 1.2 eV, or 11% of that one's binding against free atoms). It found 6 forms that the first hadn't, and missed 3. With a denser mesh (and a metal one layer thicker) or a wider sheet, the binding per atom of 12 clusters of four against free atoms moved by at most 0.09 eV (2%). Heaped less flat moved by at most 0.11 eV (10% of its mean size), but for one case whose new search missed the lowest heap, by 2.0 eV.", "energies_eV": {"binding per atom, against lone adatoms": {"r²SCAN+rVV10": 1.38, "RPBE": 1.42, "PBEsol": 1.55}, "binding of the last atom, against a lone adatom": {"r²SCAN+rVV10": 2.75, "RPBE": 2.84, "PBEsol": 3.1}, "energy per atom over the bulk metal": {"r²SCAN+rVV10": 3.71, "RPBE": 3.46, "PBEsol": 3.55}, "binding per atom, against free atoms": {"r²SCAN+rVV10": 4.64, "RPBE": 4.2, "PBEsol": 5.6}}, "agreement_on_the_sign": {"binding per atom, against lone adatoms": "all 3 methods agree"}, "forms_not_found": {"heaped": "Of the heaped structures that r²SCAN+rVV10 followed, 1 became flat."}, "structures_in_r²SCAN+rVV10": {"surface_cell_ang": [[10.77, 0.0], [0.0, 10.77]], "flat": {"shape": "a line", "raised_atoms": 0, "distances_between_neighbours_ang": [2.26], "each_atom's_nearest_in_the_slab_ang": ["N 1.97", "N 1.97"], "heights_over_the_clean_slab's_highest_atom_but_H_ang": [1.89, 1.89], "largest_move_of_a_slab_atom_but_H_ang": 0.18, "bader_charge_e": -0.06, "atoms'_Hirshfeld_moments_muB": [0.2, 0.2], "moment_of_the_cell_muB": 0.6, "work_function_eV": 3.31, "binding_within_the_cluster_lifted_off_and_frozen_eV": 3.58, "binding_of_that_frozen_cluster_to_the_slab_eV": 5.7, "distance_to_its_periodic_image_ang": 9.0, "atoms_from_its_middle_ang": ["W -0.94 0.62 0.00", "W 0.94 -0.62 0.00"], "nearest_slab_atoms_ang": ["N 1.24 -0.82 -1.94", "N -1.24 0.83 -1.94", "Ti -0.91 -1.35 -1.93", "Ti 0.91 1.36 -1.93", "Ti 1.67 -2.96 -2.00", "Ti -3.38 0.41 -2.00", "Ti -1.67 2.96 -2.00", "Ti 3.38 -0.41 -2.00"]}}, "lone_adatom": {"binding_against_the_free_atom_eV": {"r²SCAN+rVV10": 3.26, "RPBE": 2.78, "PBEsol": 4.04}, "in_r²SCAN+rVV10": {"each_atom's_nearest_in_the_slab_ang": ["N 1.89"], "heights_over_the_clean_slab's_highest_atom_but_H_ang": [1.73], "largest_move_of_a_slab_atom_but_H_ang": 0.16, "bader_charge_e": -0.21, "atoms'_Hirshfeld_moments_muB": [1.0], "moment_of_the_cell_muB": 0.5, "work_function_eV": 2.8}}, "free_atom's_unpaired_electrons": {"r²SCAN+rVV10": 6.0, "RPBE": 6.0, "PBEsol": 6.0}, "bulk_metal_cohesive_energy_eV": {"r²SCAN+rVV10": 8.35, "RPBE": 7.66, "PBEsol": 9.14}, "clean_slab_in_r²SCAN+rVV10": {"work_function_eV": 2.77}, "run_times": ["relaxations with a learned potential, and not DFT, 5 runs (105 to 106 atoms): 1 to 10 s each on one shared H100.", "search for a cluster's structures on the learned potential PET-MAD-S v1.6.0, 2 runs (105 to 106 atoms): 145 to 340 s each on 8 vCPUs (AMD EPYC, Intel Xeon).", "search for a cluster's structures on the learned potential PET-OMat-S v1.0.0, 2 runs (105 to 106 atoms): 200 to 460 s each on 8 vCPUs (AMD EPYC).", "r²SCAN+rVV10 points of a first look at a cluster, in the DFT code, 3 runs (105 to 106 atoms): 91 to 247 s each on 16 vCPUs (AMD EPYC).", "r²SCAN+rVV10 points of a first look at a cluster (first steps chosen on PET-MAD-S v1.6.0, corrected to them), in the DFT code, 3 runs (105 to 106 atoms): 98 to 399 s each on 16 vCPUs (AMD EPYC).", "r²SCAN+rVV10 points of a first look at a cluster (first steps chosen on PET-OMat-S v1.0.0, corrected to them), in the DFT code, 5 runs (105 to 106 atoms): 92 to 364 s each on 16 vCPUs (AMD EPYC).", "r²SCAN+rVV10 points that relax a cluster, with the search for lower states (first steps chosen on PET-OMat-S v1.0.0, corrected to them), in the DFT code (106 atoms): 876 s on 32 vCPUs (AMD EPYC).", "RPBE points that relax a cluster, with the search for lower states (first steps chosen on PET-OMat-S v1.0.0, corrected to them), in the DFT code (106 atoms): 382 s on 32 vCPUs (AMD EPYC).", "PBEsol points that relax a cluster, with the search for lower states (first steps chosen on PET-OMat-S v1.0.0, corrected to them), in the DFT code (106 atoms): 614 s on 32 vCPUs (AMD EPYC).", "r²SCAN+rVV10 single points of a cluster lifted off its slab, with the search for lower states, in the DFT code (2 atoms): 81 s on 8 vCPUs (AMD EPYC).", "r²SCAN+rVV10 relaxation of a clean slab (104 atoms): 848 s on 16 vCPUs (AMD EPYC).", "test of whether clusters break a slab's bonds, on the learned potential PET-MAD-S v1.6.0 (108 atoms): 131 s on 4 vCPUs (AMD EPYC).", "test of whether clusters break a slab's bonds, on the learned potential PET-OMat-S v1.0.0 (108 atoms): 111 s on 4 vCPUs (AMD EPYC).", "drawing of a cluster's random starts, 14 runs (105 to 110 atoms): 1 to 3 s each on 4 vCPUs (AMD EPYC).", "r²SCAN+rVV10 points that relax a cluster, with the search for lower states (first steps chosen on PET-MAD-S v1.6.0, corrected to them), in the DFT code (105 atoms): 298 s on 32 vCPUs (AMD EPYC).", "r²SCAN+rVV10 points that relax a cluster, with the search for lower states, in the DFT code (105 atoms): 470 s on 32 vCPUs (AMD EPYC).", "RPBE relaxation of a clean slab, 2 runs (104 atoms): 47 to 375 s each on 16 vCPUs (AMD EPYC).", "RPBE points that relax a cluster, with the search for lower states (first steps chosen on PET-MAD-S v1.6.0, corrected to them), in the DFT code (105 atoms): 323 s on 32 vCPUs (AMD EPYC).", "PBEsol relaxation of a clean slab, 2 runs (104 atoms): 39 to 333 s each on 16 vCPUs (AMD EPYC).", "PBEsol points that relax a cluster, with the search for lower states (first steps chosen on PET-MAD-S v1.6.0, corrected to them), in the DFT code (105 atoms): 328 s on 32 vCPUs (AMD EPYC).", "r²SCAN+rVV10 single point of a clean slab, with the search for lower states, in the DFT code (104 atoms): 805 s on 16 vCPUs (AMD EPYC).", "r²SCAN+rVV10 states of a free atom in the DFT code (1 atoms): 32 s on 8 vCPUs (AMD EPYC).", "r²SCAN+rVV10 relaxation of a bulk metal in the DFT code (1 atoms): 8 s on 8 vCPUs (AMD EPYC).", "RPBE single point of a clean slab, with the search for lower states, in the DFT code (104 atoms): 346 s on 16 vCPUs (AMD EPYC).", "RPBE states of a free atom in the DFT code (1 atoms): 16 s on 8 vCPUs (AMD EPYC).", "RPBE relaxation of a bulk metal in the DFT code (1 atoms): 8 s on 8 vCPUs (AMD EPYC).", "PBEsol single point of a clean slab, with the search for lower states, in the DFT code (104 atoms): 349 s on 16 vCPUs (AMD EPYC).", "PBEsol states of a free atom in the DFT code (1 atoms): 14 s on 8 vCPUs (AMD EPYC).", "PBEsol relaxation of a bulk metal in the DFT code (1 atoms): 8 s on 8 vCPUs (AMD EPYC)."]}